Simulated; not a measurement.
{"series": "Ordered monolayers: R–SH → RS* + ½ H₂; bare Rh(111); 5.36 molecules per nm²", "what_changes": "the tail", "about": "These values are gathered from the members' own records, and the series may have further members that aren't given here. A pair of members is compared in the methods that have both. The methods disagree on it if two put it in opposite orders, each by more than any stated margin, and it's otherwise too close to tell if one is within that margin. Signs are counted likewise. A percentage is null where the mean size is within the margin. Agreement between methods doesn't show that they're right.", "quantities": [{"quantity": "the energy of the equation, per molecule, in eV", "methods_and_checks": ["Plane-wave PAW DFT in VASP 6.6.1, at 0 K with no vibrations. rev-vdW-DF2 relaxed the structures, and r²SCAN+rVV10, optB88-vdW and BEEF-vdW are single points on those. These calculations missed our marks against measured monolayers, as their changes of work function are off by 69 to 87%, mostly too negative, and their energies are unchecked. A second, harder search of 55 random layers found a packing over 0.1 eV lower for 3 of them, by up to 0.3 eV (16%). It moved their changes of work function, which depend strongly on the packing, by about 0.14 eV (12%) on average, and by up to 1.6 eV."], "members": [{"member": "R = ethyl", "rev-vdW-DF2": -1.94, "r²SCAN+rVV10": -2.1, "optB88-vdW": -1.94, "BEEF-vdW": -1.52}, {"member": "R = butyl", "rev-vdW-DF2": -2.1, "r²SCAN+rVV10": -2.26, "optB88-vdW": -2.17, "BEEF-vdW": -1.67}, {"member": "R = octyl", "rev-vdW-DF2": -2.42, "r²SCAN+rVV10": -2.58, "optB88-vdW": -2.63, "BEEF-vdW": -1.98}, {"member": "R = 11-aminoundecyl", "rev-vdW-DF2": -2.77, "r²SCAN+rVV10": -2.93, "optB88-vdW": -3.1, "BEEF-vdW": -2.31}, {"member": "R = 11-hydroxyundecyl", "rev-vdW-DF2": -2.73, "r²SCAN+rVV10": -2.9, "optB88-vdW": -3.06, "BEEF-vdW": -2.29}, {"member": "R = undec-10-enyl", "rev-vdW-DF2": -2.62, "r²SCAN+rVV10": -2.79, "optB88-vdW": -2.91, "BEEF-vdW": -2.15}, {"member": "R = undecyl", "rev-vdW-DF2": -2.67, "r²SCAN+rVV10": -2.83, "optB88-vdW": -2.98, "BEEF-vdW": -2.22}, {"member": "R = dodecyl", "rev-vdW-DF2": -2.75, "r²SCAN+rVV10": -2.91, "optB88-vdW": -3.09, "BEEF-vdW": -2.3}, {"member": "R = octadecyl", "rev-vdW-DF2": -3.24, "r²SCAN+rVV10": -3.39, "optB88-vdW": -3.78, "BEEF-vdW": -2.75}], "agreement": {"margin": 0.1, "all methods": {"on_each_member's_sign": {"agree": 9, "disagree": 0}, "on_each_pair's_order": {"agree": 29, "disagree": 0, "too_close_to_tell": 7}}, "r²SCAN+rVV10 against rev-vdW-DF2": {"on_each_member's_sign": {"agree": 9, "disagree": 0}, "on_each_pair's_order": {"agree": 29, "disagree": 0, "too_close_to_tell": 7}, "mean_difference": -0.161, "mean_absolute_difference_as_percent_of_the_mean_size": 6.2, "mean_absolute_difference_in_changes_between_members_as_percent_of_their_mean_size": 1.4}, "optB88-vdW against rev-vdW-DF2": {"on_each_member's_sign": {"agree": 9, "disagree": 0}, "on_each_pair's_order": {"agree": 29, "disagree": 0, "too_close_to_tell": 7}, "mean_difference": -0.269, "mean_absolute_difference_as_percent_of_the_mean_size": 10.4, "mean_absolute_difference_in_changes_between_members_as_percent_of_their_mean_size": 40.7}, "BEEF-vdW against rev-vdW-DF2": {"on_each_member's_sign": {"agree": 9, "disagree": 0}, "on_each_pair's_order": {"agree": 29, "disagree": 0, "too_close_to_tell": 7}, "mean_difference": 0.45, "mean_absolute_difference_as_percent_of_the_mean_size": 17.4, "mean_absolute_difference_in_changes_between_members_as_percent_of_their_mean_size": 5.6}}}, {"quantity": "the change of work function, in eV", "methods_and_checks": ["Plane-wave PAW DFT in VASP 6.6.1, at 0 K with no vibrations. rev-vdW-DF2 relaxed the structures, and r²SCAN+rVV10, optB88-vdW and BEEF-vdW are single points on those. These calculations missed our marks against measured monolayers, as their changes of work function are off by 69 to 87%, mostly too negative, and their energies are unchecked. A second, harder search of 55 random layers found a packing over 0.1 eV lower for 3 of them, by up to 0.3 eV (16%). It moved their changes of work function, which depend strongly on the packing, by about 0.14 eV (12%) on average, and by up to 1.6 eV."], "members": [{"member": "R = ethyl", "rev-vdW-DF2": -1.87, "r²SCAN+rVV10": -1.82, "optB88-vdW": -1.82, "BEEF-vdW": -1.65}, {"member": "R = butyl", "rev-vdW-DF2": -1.98, "r²SCAN+rVV10": -1.92, "optB88-vdW": -1.93, "BEEF-vdW": -1.77}, {"member": "R = octyl", "rev-vdW-DF2": -2.0, "r²SCAN+rVV10": -1.96, "optB88-vdW": -1.94, "BEEF-vdW": -1.81}, {"member": "R = 11-aminoundecyl", "rev-vdW-DF2": -2.23, "r²SCAN+rVV10": -2.19, "optB88-vdW": -2.19, "BEEF-vdW": -2.01}, {"member": "R = 11-hydroxyundecyl", "rev-vdW-DF2": -2.26, "r²SCAN+rVV10": -2.23, "optB88-vdW": -2.21, "BEEF-vdW": -2.03}, {"member": "R = undec-10-enyl", "rev-vdW-DF2": -1.61, "r²SCAN+rVV10": -1.54, "optB88-vdW": -1.56, "BEEF-vdW": -1.42}, {"member": "R = undecyl", "rev-vdW-DF2": -2.02, "r²SCAN+rVV10": -1.97, "optB88-vdW": -1.97, "BEEF-vdW": -1.81}, {"member": "R = dodecyl", "rev-vdW-DF2": -2.02, "r²SCAN+rVV10": -1.97, "optB88-vdW": -1.96, "BEEF-vdW": -1.81}, {"member": "R = octadecyl", "rev-vdW-DF2": -2.01, "r²SCAN+rVV10": -1.95, "optB88-vdW": -1.98, "BEEF-vdW": -1.81}], "agreement": {"margin": 0.3, "all methods": {"on_each_member's_sign": {"agree": 9, "disagree": 0}, "on_each_pair's_order": {"agree": 9, "disagree": 0, "too_close_to_tell": 27}}, "r²SCAN+rVV10 against rev-vdW-DF2": {"on_each_member's_sign": {"agree": 9, "disagree": 0}, "on_each_pair's_order": {"agree": 9, "disagree": 0, "too_close_to_tell": 27}, "mean_difference": 0.05, "mean_absolute_difference_as_percent_of_the_mean_size": 2.5, "mean_absolute_difference_in_changes_between_members_as_percent_of_their_mean_size": null}, "optB88-vdW against rev-vdW-DF2": {"on_each_member's_sign": {"agree": 9, "disagree": 0}, "on_each_pair's_order": {"agree": 9, "disagree": 0, "too_close_to_tell": 27}, "mean_difference": 0.0489, "mean_absolute_difference_as_percent_of_the_mean_size": 2.4, "mean_absolute_difference_in_changes_between_members_as_percent_of_their_mean_size": null}, "BEEF-vdW against rev-vdW-DF2": {"on_each_member's_sign": {"agree": 9, "disagree": 0}, "on_each_pair's_order": {"agree": 9, "disagree": 0, "too_close_to_tell": 27}, "mean_difference": 0.209, "mean_absolute_difference_as_percent_of_the_mean_size": 10.4, "mean_absolute_difference_in_changes_between_members_as_percent_of_their_mean_size": null}}}]}